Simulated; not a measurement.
{"material": "Pmc2₁ ScAlN₂(100) [wurtzite (11-20)] on P6₃/mmc MgMoN₂(0001)", "family": "junctions of semiconductors and insulators", "design": {"substrate": "MgMoN2", "film": "ScAlN2", "fit": 1}, "method": "One abrupt interface between two stoichiometric slabs in vacuum, at 0 K, with the film strained to the substrate. Indices are on the axes of each space group's standard setting. Each crystal was relaxed beforehand in r²SCAN+rVV10 in VASP. The learned potential PET-MAD ranked its faces and endings, and with D3 chose the arrangement, and but for magnetic metals and some other magnets set the film's thinning and inner displacements and each slab's far face, which DFT holds as they are. r²SCAN+rVV10 in our DFT code (PAW, 480 eV, dipole correction) relaxed up to 6 Å on each side of the interface, and the same atoms of each slab alone, for up to three pairs of endings. The values are those of the pair with the highest work of separation less the cost of its two cuts, which is the potential's less what the bare slabs gain in DFT. Band edges are those of the unstrained bulk crystals in HSE06, plus any spin–orbit shift from r²SCAN in VASP, lined up by the atoms' potentials in each slab's middle, and followed to the interface along any field there.", "check_against_measurements": {"summary": "The valence offsets were compared with published measurements on 103 pairs, whatever face was measured, and the conduction offsets on 40, many of them derived from measured gaps. They were 0.91 and 0.93 eV off (root mean square). Half of the valence offsets were within 0.38 eV, but 19 missed by over 1 eV, and the worst by 3.9 eV. Sorted afterwards, those with a face that is said to be made neutral by a partly filled plane, or with a warning of a field, did no better than predicting no change, and those with a gap of over 6 eV were about 1.2 eV off. The work and the dipole are unchecked. About a fifth of the library was added after this comparison: most of its magnets, ordered alloys and semimetals, every crystal of over 24 atoms, and those with Pr, Nd or a noble gas.", "properties": {"valence offset": {"bar": "missed, with a mean error in a change of 0.92 eV, against a bar of 0.35 and 1.76 for predicting no change", "least_change_taken_as_resolved": "0.95 eV"}, "conduction offset": {"bar": "missed, with a mean error in a change of 0.70 eV, against a bar of 0.35 and 1.42 for predicting no change", "least_change_taken_as_resolved": "0.95 eV"}}}, "warnings": ["Under this face, ScAlN₂'s ordered cell has planes with unlike shares of Sc and Al, where a random alloy's are alike. So its bare levels and the values belong to this ordering and ending, and needn't be the alloy's.", "ScAlN₂ is a small ordered cell, which stands for a crystal whose mixed atoms are usually disordered. Its gap and band edges may differ from a random one's by a few tenths of an eV.", "Nothing tests how far the two crystals would react in time, or whether this interface could be grown. Other faces, endings or oxygen contents can give very different values."], "caution": "Some of these results are doubtful; see the notes after them.", "substrate": {"formula": "MgMoN2", "space_group": "P6_3/mmc", "lattice_lengths_A": [2.906, 2.906, 10.504], "face": "(0001)", "cells_in_the_ending": 2, "outer_planes_before_relaxing": "Mg, N₂ at 1.3 Å, Mo₂ at 2.6 Å", "on_the_relaxed_bare_face": "each element's outermost atom lies at a depth of 0.0 Å for Mg, 1.1 Å for N and 2.4 Å for Mo", "hse06_gap_eV": 1.28, "r2scan_rvv10_gap_without_spin_orbit_coupling_eV": 0.87, "spin_orbit_coupling_included": true, "bare_ionisation_energy_eV": 2.96, "bare_electron_affinity_eV": 1.68}, "film": {"formula": "ScAlN2", "space_group": "Pmc2_1", "lattice_lengths_A": [3.322, 5.916, 4.934], "face": "(100)", "cells_in_the_ending": 1, "outer_planes_before_relaxing": "Sc₂N₂, Al₂N₂ at 1.7 Å", "on_the_relaxed_bare_face": "each element's outermost atom lies at a depth of 0.0 Å for Sc, 0.1 Å for N and 1.7 Å for Al", "note": "The lattice lengths are the unstrained crystal's, and the bare levels the strained film's.", "hse06_gap_eV": 4.21, "r2scan_rvv10_gap_without_spin_orbit_coupling_eV": 3.37, "spin_orbit_coupling_included": false, "bare_ionisation_energy_eV": 3.89, "bare_electron_affinity_eV": -0.32}, "fit": "1 cell of ScAlN₂(100) on 4 of MgMoN₂(0001), with [001] along [1-100], in 29.3 Å² and 128 atoms; the film is strained by +2.0% and −1.7% in the plane and +0.1% along its normal", "values": {"valence_offset_eV": -1.67, "conduction_offset_eV": 1.26, "work_of_separation_J_per_m2": 2.82, "shortest_distance_across_A": 1.95, "interface_dipole_eV": -0.74, "alignment": "straddling (type I), with the lower conduction edge in MgMoN₂ and the higher valence edge in MgMoN₂"}, "standard_errors": {}, "definitions": {"valence_offset_eV": "The film's valence edge less the substrate's.", "conduction_offset_eV": "The film's conduction edge less the substrate's.", "work_of_separation_J_per_m2": "The energy to part the interface into two relaxed slabs, with the film still strained.", "shortest_distance_across_A": "The shortest distance between an atom of the substrate and one of the film.", "interface_dipole_eV": "How far joining raises the film's levels against the substrate's, from where a common vacuum level puts them."}, "search": ["the learned potential PET-MAD, with D3's dispersion, relaxed 32 placings of 2 pairs of endings, and has a work of separation of 3.06 J/m² for this one", "MgMoN₂(0001) is made neutral by a partly filled outer plane, and ends, before relaxing and in 2 cells of its face, in Mg, N₂ at 1.3 Å, Mo₂ at 2.6 Å", "ScAlN₂ ends, before relaxing and in one cell of its face, in Sc₂N₂, Al₂N₂ at 1.7 Å", "ScAlN₂'s indices are on its ordered cell's axes, and its (100) is the (11-20) face of its parent wurtzite"], "other_endings": ["in the same DFT with ScAlN₂ ending in Al₂N₂, Sc₂N₂ at 1.7 Å, which ranks 1.03 J/m² behind: valence offset −3.78 eV, conduction offset −0.85 eV, dipole +0.08 eV and work of separation 1.79 J/m², with a bare ionisation energy of 6.83 eV for ScAlN₂ and N–Mg nearest across (its joined cell's furthest atom, of Mg, moved 1.82 Å; less sure, for a field in a slab, states deep in a bare slab's gap, a rearranged joined cell and a rearranged bare slab)"], "bonding": "shortest distance across 1.95 Å (N–Mg, the film's atom first); contacts within 1.17 times their covalent radii and 0.7 Å of both atoms' shortest: N–Mg 6.8 per nm² at 1.95 Å, Sc–N 20.5 per nm² at 2.47–2.67 Å", "structure": {"cell_A": [[0.0, 5.034, 0.0], [-5.813, 0.0, 0.0], [0.0, 0.0, 60.48]], "symbols": "Mg N N Mo Mo N N Mg Mg N N Mo Mo N N Mg Mg N N Mo Mo N N Mg Mg N N Mo Mo N N Mg Mg N N Mo Mo N N Mg Mg N N Mo Mo N N Mg Mg N N Mo Mo N N Mg Mg N N Mo Mo N N Mg Mg N N Mo Mo N N Mg Mg N N Mo Mo N N Mg Al Al N N Sc Sc N N Al Al N N Sc Sc N N Al Al N N Sc Sc N N Al Al N N Sc Sc N N Al Al N N Sc Sc N N Al Al N N Sc Sc N N", "substrate_atoms": 80, "positions_from_the_learned_potential_A": [[-2.9, 0.04, 7.57], [-1.45, 4.21, 8.74], [-2.9, 1.66, 8.81], [-1.45, 0.85, 10.05], [-2.91, 3.34, 9.98], [-1.45, 4.18, 11.29], [-2.91, 1.69, 11.33], [-2.9, 5.03, 12.62], [-1.45, 2.52, 12.63], [-1.45, 0.84, 13.97], [-2.91, 3.36, 13.97], [-1.45, 4.19, 15.26], [-2.91, 1.68, 15.26], [-1.45, 0.84, 16.55], [-2.91, 3.36, 16.55], [-2.91, -0.0, 17.88], [-1.45, 2.52, 17.88], [-1.45, 4.19, 19.22], [-2.91, 1.68, 19.22], [-1.45, 0.84, 20.51], [-2.91, 3.36, 20.51], [-1.45, 4.19, 21.8], [-2.91, 1.68, 21.8], [-2.91, -0.0, 23.14], [-1.45, 2.52, 23.14], [-1.45, 0.84, 24.47], [-2.91, 3.36, 24.47], [-1.45, 4.19, 25.76], [-2.91, 1.68, 25.76], [-1.45, 0.84, 27.05], [-2.91, 3.36, 27.05], [-2.91, 0.0, 28.38], [-1.46, 2.52, 28.38], [-1.46, 4.19, 29.72], [-2.91, 1.68, 29.72], [-1.44, 0.84, 30.99], [-2.92, 3.36, 30.99], [-1.46, 4.26, 32.32], [-2.91, 1.74, 32.32], [-1.3, 2.54, 33.35], [-5.81, 0.04, 7.57], [-4.36, 4.21, 8.74], [-5.81, 1.66, 8.81], [-4.36, 0.85, 10.05], [-5.81, 3.34, 9.98], [-4.36, 4.18, 11.29], [-5.81, 1.69, 11.33], [-5.81, 5.03, 12.62], [-4.36, 2.52, 12.63], [-4.36, 0.84, 13.97], [0.0, 3.36, 13.97], [-4.36, 4.19, 15.26], [-5.81, 1.68, 15.26], [-4.36, 0.84, 16.55], [0.0, 3.36, 16.55], [0.0, 0.0, 17.88], [-4.36, 2.52, 17.88], [-4.36, 4.19, 19.22], [-5.81, 1.68, 19.22], [-4.36, 0.84, 20.51], [0.0, 3.36, 20.51], [-4.36, 4.19, 21.8], [-5.81, 1.68, 21.8], [0.0, 0.0, 23.14], [-4.36, 2.52, 23.14], [-4.36, 0.84, 24.47], [0.0, 3.36, 24.47], [-4.36, 4.19, 25.76], [-5.81, 1.68, 25.76], [-4.36, 0.84, 27.05], [0.0, 3.36, 27.05], [-0.0, 0.0, 28.38], [-4.36, 2.52, 28.38], [-4.36, 4.2, 29.7], [-0.0, 1.68, 29.7], [-4.37, 0.83, 30.99], [-5.81, 3.35, 30.99], [-4.4, 4.14, 32.23], [-5.78, 1.62, 32.23], [-3.06, 0.02, 33.35], [-1.46, 2.24, 52.61], [-2.9, 4.76, 52.61], [-1.31, 0.49, 52.91], [-3.04, 3.0, 52.91], [-0.26, 4.92, 51.3], [-4.1, 2.4, 51.3], [-0.36, 2.78, 51.21], [-4.0, 0.26, 51.21], [-1.26, 2.32, 49.56], [-3.1, 4.83, 49.56], [-1.34, 0.44, 49.61], [-3.02, 2.95, 49.61], [-0.3, 4.91, 47.93], [-4.06, 2.39, 47.93], [-0.34, 2.76, 47.93], [-4.02, 0.22, 47.93], [-1.24, 2.32, 46.27], [-3.11, 4.83, 46.27], [-1.36, 0.45, 46.27], [-3.0, 2.95, 46.27], [-0.3, 4.91, 44.61], [-4.06, 2.39, 44.61], [-0.34, 2.76, 44.61], [-4.02, 0.22, 44.61], [-1.24, 2.32, 42.94], [-3.11, 4.83, 42.94], [-1.36, 0.45, 42.94], [-3.0, 2.95, 42.94], [-0.3, 4.91, 41.28], [-4.06, 2.39, 41.28], [-0.34, 2.76, 41.28], [-4.02, 0.22, 41.28], [-1.24, 2.32, 39.62], [-3.11, 4.83, 39.62], [-1.36, 0.45, 39.62], [-3.0, 2.95, 39.62], [-0.29, 4.94, 37.93], [-4.07, 2.42, 37.93], [-0.34, 2.78, 38.0], [-4.01, 0.25, 38.01], [-1.25, 2.37, 36.38], [-3.11, 4.88, 36.38], [-1.35, 0.49, 36.19], [-3.01, 3.01, 36.19], [-0.2, 4.96, 34.54], [-4.16, 2.45, 34.54], [-0.25, 2.94, 34.94], [-4.11, 0.43, 34.94]], "relaxed_positions_A": [[-2.9, 0.04, 7.57], [-1.45, 4.21, 8.74], [-2.9, 1.66, 8.81], [-1.45, 0.85, 10.05], [-2.91, 3.34, 9.98], [-1.45, 4.18, 11.29], [-2.91, 1.69, 11.33], [-2.9, 5.03, 12.62], [-1.45, 2.52, 12.63], [-1.45, 0.84, 13.97], [-2.91, 3.36, 13.97], [-1.45, 4.19, 15.26], [-2.91, 1.68, 15.26], [-1.45, 0.84, 16.55], [-2.91, 3.36, 16.55], [-2.91, 0.0, 17.88], [-1.45, 2.52, 17.88], [-1.45, 4.19, 19.22], [-2.91, 1.68, 19.22], [-1.45, 0.84, 20.51], [-2.91, 3.36, 20.51], [-1.45, 4.19, 21.8], [-2.91, 1.68, 21.8], [-2.91, 0.0, 23.14], [-1.45, 2.52, 23.14], [-1.45, 0.84, 24.47], [-2.91, 3.36, 24.47], [-1.45, 4.19, 25.76], [-2.91, 1.68, 25.76], [-1.45, 0.84, 27.05], [-2.91, 3.36, 27.05], [-2.91, -0.0, 28.39], [-1.45, 2.52, 28.39], [-1.45, 4.19, 29.73], [-2.91, 1.67, 29.73], [-1.44, 0.84, 31.01], [-2.92, 3.35, 31.01], [-1.47, 4.24, 32.32], [-2.89, 1.72, 32.32], [-1.36, 2.55, 33.41], [-5.81, 0.04, 7.57], [-4.36, 4.21, 8.74], [-5.81, 1.66, 8.81], [-4.36, 0.85, 10.05], [-5.81, 3.34, 9.98], [-4.36, 4.18, 11.29], [-5.81, 1.69, 11.33], [-5.81, 5.03, 12.62], [-4.36, 2.52, 12.63], [-4.36, 0.84, 13.97], [0.0, 3.36, 13.97], [-4.36, 4.19, 15.26], [-5.81, 1.68, 15.26], [-4.36, 0.84, 16.55], [0.0, 3.36, 16.55], [0.0, 0.0, 17.88], [-4.36, 2.52, 17.88], [-4.36, 4.19, 19.22], [-5.81, 1.68, 19.22], [-4.36, 0.84, 20.51], [0.0, 3.36, 20.51], [-4.36, 4.19, 21.8], [-5.81, 1.68, 21.8], [0.0, 0.0, 23.14], [-4.36, 2.52, 23.14], [-4.36, 0.84, 24.47], [0.0, 3.36, 24.47], [-4.36, 4.19, 25.76], [-5.81, 1.68, 25.76], [-4.36, 0.84, 27.05], [0.0, 3.36, 27.05], [-0.0, -0.01, 28.39], [-4.36, 2.51, 28.39], [-4.36, 4.19, 29.73], [0.0, 1.67, 29.73], [-4.37, 0.83, 31.03], [-5.8, 3.34, 31.03], [-4.38, 4.14, 32.29], [-5.79, 1.62, 32.29], [-3.0, 0.03, 33.41], [-1.46, 2.27, 52.37], [-2.9, 4.79, 52.37], [-1.32, 0.52, 52.67], [-3.05, 3.04, 52.67], [-0.26, 4.95, 51.05], [-4.1, 2.44, 51.06], [-0.36, 2.81, 50.97], [-4.0, 0.3, 50.97], [-1.26, 2.35, 49.32], [-3.11, 4.87, 49.32], [-1.35, 0.47, 49.37], [-3.02, 2.99, 49.37], [-0.3, 4.94, 47.69], [-4.06, 2.42, 47.69], [-0.35, 2.79, 47.69], [-4.02, 0.26, 47.69], [-1.25, 2.35, 46.03], [-3.12, 4.86, 46.03], [-1.36, 0.48, 46.03], [-3.01, 2.98, 46.03], [-0.3, 4.94, 44.36], [-4.06, 2.42, 44.36], [-0.35, 2.79, 44.36], [-4.02, 0.26, 44.36], [-1.25, 2.35, 42.7], [-3.12, 4.86, 42.7], [-1.36, 0.48, 42.7], [-3.01, 2.98, 42.7], [-0.3, 4.94, 41.04], [-4.06, 2.42, 41.04], [-0.35, 2.79, 41.04], [-4.02, 0.26, 41.04], [-1.25, 2.35, 39.37], [-3.12, 4.86, 39.37], [-1.36, 0.48, 39.37], [-3.01, 2.98, 39.37], [-0.3, 5.01, 37.65], [-4.06, 2.49, 37.65], [-0.33, 2.84, 37.8], [-4.03, 0.32, 37.8], [-1.24, 2.46, 36.19], [-3.12, 4.97, 36.19], [-1.38, 0.6, 35.9], [-2.98, 3.12, 35.9], [-0.15, 5.04, 34.25], [-4.21, 2.52, 34.25], [-0.18, 3.11, 34.86], [-4.18, 0.59, 34.86]], "largest_force_eV_per_A": 0.069}, "notes_on_the_results": {"warnings": ["Alone, the slab of MgMoN₂ has states deep in its gap, as a face that isn't fully reconstructed does. Its bare levels, the dipole and the work may therefore be far from a real surface's, and so may the line-up where the crystals hardly bond.", "The joined cell has next to no gap in r²SCAN, so the offsets depend on how the states there are filled.", "The joined cell has rearranged, moving an atom of Mg in MgMoN₂ by 2.8 Å, and another search could end elsewhere.", "Alone, the slab of MgMoN₂ has rearranged, moving an atom of Mg by 2.8 Å, much as in the joined cell. Its bare levels are that slab's, and the work is measured against it."]}, "run_times": ["structure search with the learned potential PET-MAD and D3 (128 atoms): 385 s on 16 vCPUs (Intel Xeon).", "r²SCAN+rVV10 potentials and edges of a bulk crystal in our DFT code, 2 runs (8 atoms): 4 s each on 16 vCPUs (AMD EPYC).", "HSE06 band edges of a bulk crystal in our DFT code, 2 runs (8 atoms): 5 s each on 16 vCPUs (AMD EPYC).", "r²SCAN+rVV10 relaxation of a slab in our DFT code, 4 runs (48 to 128 atoms): 35 to 566 s each on 16 vCPUs (AMD EPYC).", "r²SCAN+rVV10 single point of a slab in our DFT code, 4 runs (48 to 128 atoms): 21 to 233 s each on 16 vCPUs (AMD EPYC, Intel Xeon).", "r²SCAN+rVV10 relaxation of a slab in our DFT code (128 atoms): 2,258 s on 16 vCPUs (AMD EPYC).", "r²SCAN+rVV10 single point of a slab in our DFT code (128 atoms): 970 s on 16 vCPUs (Intel Xeon)."]}